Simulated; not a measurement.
{"material": "amorphous Al₃₉Ta₃₅Si₂₆ oxide", "family": "silicate, aluminate and oxynitride glasses", "design": {"Al": 39, "Mg": 0, "Sr": 0, "La": 0, "Y": 0, "Sc": 0, "Ta": 35, "Ti": 0, "nitrogen": 0}, "nominal_atomic_percent": {"Al": 13.09, "Ta": 11.74, "Si": 8.72, "O": 66.44}, "method": "One small cell of this glass, which a learned potential quenched from the melt. r²SCAN in the DFT code relaxed the atoms without spin, in a cell whose volume the potential had set, and HSE06 was run on the result. A gap lies between a cell's highest filled and lowest empty levels at Γ, so tail and defect states count. The formation energy is from the elements' crystals and O₂ and N₂ molecules, with no correction. The quench is many orders of magnitude faster than any real melt's, and the glass has no hydrogen or pores, so a deposited film may be denser or lighter. This composition may crystallise or unmix when it is really melted.", "check_against_measurements": "None of these values has been checked against measurements.", "atoms_in_the_cell": {"Al": 11, "O": 53, "Si": 7, "Ta": 9}, "shows_crystalline_order": false, "formation_energy_ev_per_atom": -2.977, "r2scan_gap_ev": 3.32, "hse06_gap_ev": 4.451, "relaxation": {"converged": true, "steps": 12, "energy_change_ev": -0.266, "largest_force_left_ev_per_angstrom": 0.011}, "structure_from_the_learned_potential": {"cubic_cell_side_angstrom": 10.525, "positions_angstrom": {"Al": [[6.88, 7.323, 9.72], [4.385, 9.992, 1.226], [7.868, 0.537, 5.392], [7.007, 8.725, 4.391], [10.294, 4.243, 3.444], [1.563, 2.906, 8.098], [5.706, 9.347, 7.297], [3.038, 3.147, 3.399], [0.397, 6.091, 0.114], [9.207, 6.23, 4.923], [8.557, 4.505, 8.927]], "O": [[5.44, 3.143, 9.863], [8.316, 4.028, 7.283], [1.87, 6.633, 9.863], [7.489, 2.214, 5.434], [4.66, 6.339, 4.22], [8.643, 9.508, 1.558], [4.779, 5.171, 1.811], [2.527, 9.168, 9.216], [3.901, 0.65, 0.051], [9.673, 3.302, 2.076], [10.34, 7.454, 1.089], [6.291, 6.861, 0.832], [1.644, 4.619, 7.788], [4.461, 8.68, 6.21], [9.023, 4.381, 4.741], [0.964, 1.257, 2.052], [4.452, 5.846, 9.706], [3.237, 9.777, 2.529], [2.013, 7.305, 4.73], [0.047, 9.675, 10.246], [1.299, 0.123, 5.221], [7.948, 1.512, 1.564], [6.612, 4.689, 5.357], [4.213, 8.296, 0.585], [2.797, 6.973, 2.206], [8.379, 8.145, 9.892], [8.721, 3.212, 10.095], [7.173, 4.07, 1.422], [6.052, 10.311, 1.495], [0.849, 4.891, 1.226], [7.59, 10.367, 3.704], [5.477, 0.373, 8.09], [10.26, 6.272, 6.295], [4.327, 5.461, 6.415], [6.856, 9.665, 5.966], [1.374, 3.679, 3.599], [0.843, 0.072, 7.853], [3.002, 3.113, 1.607], [5.653, 8.098, 8.628], [10.331, 6.058, 3.518], [4.357, 3.769, 4.274], [0.294, 8.09, 8.236], [5.764, 8.28, 3.229], [2.676, 7.103, 7.504], [1.155, 2.72, 9.839], [0.696, 9.116, 3.083], [3.191, 2.238, 8.142], [0.646, 2.295, 6.759], [9.412, 0.363, 6.065], [9.999, 5.59, 9.19], [3.139, 1.497, 3.884], [8.078, 7.434, 4.647], [7.167, 5.54, 9.415]], "Si": [[7.519, 0.047, 2.042], [8.358, 3.004, 1.123], [0.939, 9.406, 8.901], [0.388, 0.749, 6.436], [7.868, 3.718, 5.783], [5.069, 4.928, 5.041], [9.445, 8.715, 0.416]], "Ta": [[3.515, 7.475, 9.422], [1.156, 7.356, 2.969], [5.793, 4.808, 0.245], [4.809, 7.063, 2.166], [4.549, 1.598, 9.153], [1.879, 0.241, 3.377], [3.564, 7.134, 5.792], [1.223, 2.999, 1.136], [0.784, 6.265, 7.783]]}}, "structure_relaxed_by_dft": {"cubic_cell_side_angstrom": 10.525, "positions_angstrom": {"Al": [[6.859, 7.317, 9.717], [4.409, 10.001, 1.198], [7.854, 0.535, 5.4], [6.956, 8.732, 4.388], [10.275, 4.248, 3.495], [1.583, 2.918, 8.109], [5.674, 9.352, 7.289], [3.033, 3.161, 3.462], [0.407, 6.085, 0.083], [9.123, 6.225, 4.931], [8.552, 4.48, 8.931]], "O": [[5.488, 3.146, 9.88], [8.279, 3.999, 7.299], [1.893, 6.561, 9.807], [7.446, 2.204, 5.422], [4.682, 6.366, 4.215], [8.678, 9.503, 1.558], [4.857, 5.16, 1.892], [2.507, 9.119, 9.281], [3.906, 0.692, 0.039], [9.702, 3.352, 2.079], [10.355, 7.467, 1.025], [6.299, 6.836, 0.847], [1.614, 4.612, 7.695], [4.439, 8.696, 6.17], [8.995, 4.362, 4.772], [1.003, 1.304, 2.038], [4.466, 5.847, 9.773], [3.268, 9.801, 2.489], [2.017, 7.178, 4.677], [0.013, 9.726, 10.197], [1.185, 0.184, 5.114], [8.003, 1.518, 1.597], [6.609, 4.711, 5.377], [4.261, 8.286, 0.543], [2.842, 6.988, 2.184], [8.349, 8.158, 9.872], [8.765, 3.207, 10.109], [7.195, 4.045, 1.434], [6.099, 10.32, 1.415], [0.897, 5.019, 1.314], [7.587, 10.343, 3.697], [5.498, 0.373, 8.11], [10.178, 6.277, 6.309], [4.356, 5.531, 6.428], [6.824, 9.67, 5.96], [1.354, 3.674, 3.573], [0.933, 10.515, 7.774], [3.018, 3.164, 1.648], [5.62, 8.081, 8.604], [10.255, 6.064, 3.543], [4.322, 3.773, 4.379], [0.29, 8.047, 8.288], [5.732, 8.326, 3.179], [2.654, 7.12, 7.486], [1.209, 2.855, 9.889], [0.766, 8.989, 3.073], [3.214, 2.232, 8.152], [0.626, 2.263, 6.815], [9.367, 0.347, 6.14], [10.016, 5.553, 9.173], [3.131, 1.489, 3.864], [7.944, 7.387, 4.684], [7.184, 5.53, 9.461]], "Si": [[7.548, 0.039, 2.032], [8.401, 3.002, 1.135], [0.942, 9.39, 8.892], [0.37, 0.722, 6.427], [7.829, 3.701, 5.792], [5.063, 4.962, 5.063], [9.446, 8.736, 0.37]], "Ta": [[3.514, 7.446, 9.407], [1.149, 7.257, 2.905], [5.829, 4.799, 0.301], [4.816, 7.067, 2.155], [4.587, 1.616, 9.155], [1.892, 0.263, 3.324], [3.549, 7.144, 5.773], [1.25, 3.089, 1.194], [0.766, 6.254, 7.75]]}}, "run_times": ["a learned potential's quench at 7 K/ps in LAMMPS, 4 melts to a run, 4 runs (402 to 403 atoms): 3,153 to 3,649 s each on 4 vCPUs (AMD EPYC).", "a learned potential's quench of 6 small cells in LAMMPS (80 atoms): 243 s on 4 vCPUs (AMD EPYC).", "r²SCAN relaxation, 6 runs (80 to 81 atoms): 42 to 116 s each on 16 vCPUs (AMD EPYC, Intel Xeon).", "r²SCAN single point, 6 runs (80 to 81 atoms): 8 to 12 s each on 16 vCPUs (AMD EPYC).", "HSE06 single point, 6 runs (80 to 81 atoms): 21 to 35 s each on 16 vCPUs (AMD EPYC, Intel Xeon)."]}